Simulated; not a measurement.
{"series": "Light impurities in RuO₂, at O vacancies", "what_changes": "the guest", "about": "These values are gathered from the members' own records, and the series may have further members that aren't given here. A pair of members is compared in the methods that have both. The methods disagree on it if two put it in opposite orders, each by more than any stated margin, and it's otherwise too close to tell if one is within that margin. Signs are counted likewise. A percentage is null where the mean size is within the margin. Agreement between methods doesn't show that they're right.", "quantities": [{"quantity": "the static solution energy from the guest's element, with the removed atom going to its own pure element, in eV", "methods_and_checks": ["Calculated in VASP, in an ideal crystal, at r²SCAN's structures, which began from learned potentials' searches. The other methods are single points. We found no sound measurement for this sort of guest and host, so these values are unchecked."], "members": [{"member": "H", "note": "The guest's element is taken as H₂ gas. Its own record lists a doubt.", "r²SCAN": 2.6, "r²SCAN+rVV10": 2.7, "PBEsol": 2.52, "RPBE": 2.22}, {"member": "He", "note": "The guest's element is taken as He gas. Its own record lists a doubt.", "r²SCAN": 4.67, "r²SCAN+rVV10": 4.85, "PBEsol": 4.87, "RPBE": 4.19}, {"member": "B", "note": "The guest's element is taken as α-rhombohedral B. Its own record lists a doubt.", "r²SCAN": 1.79, "r²SCAN+rVV10": 2.0, "PBEsol": 2.21, "RPBE": 1.39}, {"member": "C", "note": "The guest's element is taken as diamond, which is not its standard state. Its own record lists a doubt.", "r²SCAN": 3.92, "r²SCAN+rVV10": 4.05, "PBEsol": 3.87, "RPBE": 3.17}, {"member": "N", "note": "The guest's element is taken as N₂ gas. Its own record lists a doubt.", "r²SCAN": 2.48, "r²SCAN+rVV10": 2.46, "PBEsol": 2.23, "RPBE": 2.28}, {"member": "F", "note": "The guest's element is taken as F₂ gas. Its own record lists a doubt.", "r²SCAN": -0.76, "r²SCAN+rVV10": -0.7, "PBEsol": -0.28, "RPBE": -0.6}, {"member": "P", "note": "The guest's element is taken as P₂ gas, which is not its standard state. In the lowest interstitial at least one of the host's atoms has left its own site, which may take a high barrier. The values assume that such an atom stays near, though it may go off altogether and leave the guest with a vacancy. By the quicker settings, the guest in the undisturbed crystal lies about 0.7 eV higher, and would have a higher solution energy, a stronger binding to vacancies and perhaps a lower barrier, by up to that much. That vacancy isn't a plain one: with the guest a host atom leaves its site. Its own record lists a doubt.", "r²SCAN": 0.84, "r²SCAN+rVV10": 0.78, "PBEsol": 1.12, "RPBE": 1.06}, {"member": "S", "note": "The guest's element is taken as S₂ gas, which is not its standard state. Its own record lists a doubt.", "r²SCAN": 2.34, "r²SCAN+rVV10": 2.3, "PBEsol": 2.07, "RPBE": 2.06}, {"member": "Cl", "note": "The guest's element is taken as Cl₂ gas. Its own record lists a doubt.", "r²SCAN": 2.73, "r²SCAN+rVV10": 2.7, "PBEsol": 2.74, "RPBE": 2.65}, {"member": "Ar", "note": "The guest's element is taken as Ar gas. Its own record lists a doubt.", "r²SCAN": 7.01, "r²SCAN+rVV10": 7.01, "PBEsol": 7.04, "RPBE": 6.92}, {"member": "Br", "note": "The guest's element is taken as Br₂ gas, which is not its standard state. Its own record lists a doubt.", "r²SCAN": 4.58, "r²SCAN+rVV10": 4.54, "PBEsol": 4.44, "RPBE": 4.34}, {"member": "I", "note": "The guest's element is taken as I₂ gas, which is not its standard state. In the lowest interstitial at least one of the host's atoms has left its own site, which may take a high barrier. The values assume that such an atom stays near, though it may go off altogether and leave the guest with a vacancy. By the quicker settings, the guest in the undisturbed crystal lies about 1.1 eV higher, and would have a higher solution energy, a stronger binding to vacancies and perhaps a lower barrier, by up to that much. Its own record lists a doubt.", "r²SCAN": 7.46, "r²SCAN+rVV10": 7.38, "PBEsol": 6.96, "RPBE": 6.83}], "agreement": {"margin": 0.03, "all methods": {"on_each_member's_sign": {"agree": 12, "disagree": 0}, "on_each_pair's_order": {"agree": 60, "disagree": 4, "too_close_to_tell": 2}}, "r²SCAN+rVV10 against r²SCAN": {"on_each_member's_sign": {"agree": 12, "disagree": 0}, "on_each_pair's_order": {"agree": 65, "disagree": 0, "too_close_to_tell": 1}, "mean_difference": 0.0342, "mean_absolute_difference_as_percent_of_the_mean_size": 2.3, "mean_absolute_difference_in_changes_between_members_as_percent_of_their_mean_size": 4.1}, "PBEsol against r²SCAN": {"on_each_member's_sign": {"agree": 12, "disagree": 0}, "on_each_pair's_order": {"agree": 63, "disagree": 2, "too_close_to_tell": 1}, "mean_difference": 0.0108, "mean_absolute_difference_as_percent_of_the_mean_size": 6.6, "mean_absolute_difference_in_changes_between_members_as_percent_of_their_mean_size": 12.5}, "RPBE against r²SCAN": {"on_each_member's_sign": {"agree": 12, "disagree": 0}, "on_each_pair's_order": {"agree": 63, "disagree": 3}, "mean_difference": -0.262, "mean_absolute_difference_as_percent_of_the_mean_size": 9.5, "mean_absolute_difference_in_changes_between_members_as_percent_of_their_mean_size": 12.5}}}, {"quantity": "the static binding energy of an interstitial guest to the vacancy, positive where they attract, in eV", "methods_and_checks": ["Calculated in VASP, in an ideal crystal, at r²SCAN's structures, which began from learned potentials' searches. The other methods are single points. We found no sound measurement for this sort of guest and host, so these values are unchecked."], "members": [{"member": "H", "note": "Its own record lists a doubt.", "r²SCAN": 1.11, "r²SCAN+rVV10": 1.19, "PBEsol": 1.2, "RPBE": 0.93}, {"member": "He", "note": "Its own record lists a doubt.", "r²SCAN": 1.48, "r²SCAN+rVV10": 1.41, "PBEsol": 1.15, "RPBE": 1.32}, {"member": "B", "note": "Its own record lists a doubt.", "r²SCAN": 0.12, "r²SCAN+rVV10": 0.15, "PBEsol": 0.18, "RPBE": 0.12}, {"member": "C", "note": "Its own record lists a doubt.", "r²SCAN": 2.62, "r²SCAN+rVV10": 2.76, "PBEsol": 3.08, "RPBE": 2.7}, {"member": "N", "note": "Its own record lists a doubt.", "r²SCAN": 5.44, "r²SCAN+rVV10": 5.49, "PBEsol": 5.3, "RPBE": 5.05}, {"member": "F", "note": "Its own record lists a doubt.", "r²SCAN": 6.49, "r²SCAN+rVV10": 6.4, "PBEsol": 5.94, "RPBE": 6.02}, {"member": "P", "note": "In the lowest interstitial at least one of the host's atoms has left its own site, which may take a high barrier. The values assume that such an atom stays near, though it may go off altogether and leave the guest with a vacancy. By the quicker settings, the guest in the undisturbed crystal lies about 0.7 eV higher, and would have a higher solution energy, a stronger binding to vacancies and perhaps a lower barrier, by up to that much. That vacancy isn't a plain one: with the guest a host atom leaves its site. Its own record lists a doubt.", "r²SCAN": 2.03, "r²SCAN+rVV10": 2.17, "PBEsol": 2.05, "RPBE": 1.65}, {"member": "S", "note": "Its own record lists a doubt.", "r²SCAN": 4.46, "r²SCAN+rVV10": 4.61, "PBEsol": 4.86, "RPBE": 4.31}, {"member": "Cl", "note": "Its own record lists a doubt.", "r²SCAN": 6.41, "r²SCAN+rVV10": 6.47, "PBEsol": 6.16, "RPBE": 5.83}, {"member": "Ar", "note": "Its own record lists a doubt.", "r²SCAN": 5.64, "r²SCAN+rVV10": 5.74, "PBEsol": 5.08, "RPBE": 4.65}, {"member": "Br", "note": "Its own record lists a doubt.", "r²SCAN": 6.18, "r²SCAN+rVV10": 6.24, "PBEsol": 5.9, "RPBE": 5.6}, {"member": "I", "note": "In the lowest interstitial at least one of the host's atoms has left its own site, which may take a high barrier. The values assume that such an atom stays near, though it may go off altogether and leave the guest with a vacancy. By the quicker settings, the guest in the undisturbed crystal lies about 1.1 eV higher, and would have a higher solution energy, a stronger binding to vacancies and perhaps a lower barrier, by up to that much. Its own record lists a doubt.", "r²SCAN": 3.27, "r²SCAN+rVV10": 3.28, "PBEsol": 3.54, "RPBE": 3.42}], "agreement": {"margin": 0.03, "all methods": {"on_each_member's_sign": {"agree": 12, "disagree": 0}, "on_each_pair's_order": {"agree": 63, "disagree": 3}}, "r²SCAN+rVV10 against r²SCAN": {"on_each_member's_sign": {"agree": 12, "disagree": 0}, "on_each_pair's_order": {"agree": 65, "disagree": 1}, "mean_difference": 0.055, "mean_absolute_difference_as_percent_of_the_mean_size": 2.2, "mean_absolute_difference_in_changes_between_members_as_percent_of_their_mean_size": 3.3}, "PBEsol against r²SCAN": {"on_each_member's_sign": {"agree": 12, "disagree": 0}, "on_each_pair's_order": {"agree": 63, "disagree": 3}, "mean_difference": -0.0675, "mean_absolute_difference_as_percent_of_the_mean_size": 7.5, "mean_absolute_difference_in_changes_between_members_as_percent_of_their_mean_size": 15.1}, "RPBE against r²SCAN": {"on_each_member's_sign": {"agree": 12, "disagree": 0}, "on_each_pair's_order": {"agree": 65, "disagree": 1}, "mean_difference": -0.304, "mean_absolute_difference_as_percent_of_the_mean_size": 9.1, "mean_absolute_difference_in_changes_between_members_as_percent_of_their_mean_size": 14.0}}}]}